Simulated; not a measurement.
{"reaction": "WCp2 + HBr → WHCp2Br", "what": "Oxidative addition in the gas: the metal inserts into the Br–H bond of HBr.", "abbreviations": {"Cp": "cyclopentadienyl, C5H5"}, "about": "One reaction of two uncharged molecules in the gas. The first is a precursor for atomic layer or chemical vapour deposition, a fragment of one or the product of its earlier exchanges, and the other a co-reactant, etchant, by-product or radical that it may meet. Such reactions run where doses overlap, and are only analogues of those on a surface. The reaction was listed by rule, so the same pair may react faster in another way, and its molecules may never have been made. Each is taken as a monomer, though some, such as BH3 and many of Al's, dimerise. Formulas show which atoms are joined, and no multiple bonds.", "method": {"program": "PySCF 2.15.1, in Gaussian basis sets with density fitting. Elements beyond Kr have scalar-relativistic core potentials, and lighter ones no relativity.", "search": "The learned potential OrbMol-v2 searched each molecule's shapes, conformers and spins. It sought the path from random guesses with the bonds half made, and by drawing the free molecules together, and followed each saddle down on both sides. Isomers of one complex are taken to interconvert freely.", "structures": "The lowest few forms of each molecule and the lowest path's saddles were relaxed in ωB97X-D3(BJ), in def2-TZVP with def2-SVP on C and H. So were that path's intermediates, and the reactants' complex and the deepest one where the potential binds them by over 34 kJ/mol, in one whole spin. That functional also gave the harmonic vibrations (by finite differences), the dipoles, the Mayer bond orders and the Hirshfeld charges, whose free atoms are spherical, spin-restricted Hartree–Fock ones.", "energies": "Single points on those structures in def2-TZVPD, with no counterpoise correction. ωB97M-V is the main method, and each molecule has the spin that is lowest in it. Open shells are unrestricted, and so is a singlet saddle, pair's complex or molecule with a partly filled d shell, where ωB97X-D3(BJ) finds that lower. Those states were tested for stability only in that functional, from which the others start. The d⁰ molecules of Cr, Ru and Os were tested too, unless a doubt says otherwise, but are taken as open shells only where all four functionals prefer that by 8 kJ/mol or more, since exact exchange favours it. Other singlet molecules are restricted and untested. r²SCAN has no exact exchange, and usually puts barriers too low. Spin–orbit coupling is left out, but for the levels of free O, OH and halogen atoms, which are from separate first-order PBE0 runs in our DFT code.", "thermal_terms": "Ideal gases at 1 bar, of rigid rotors with unscaled harmonic vibrations, each in one conformer. The entropy of modes under about 100 cm⁻¹ is damped by Grimme's formula. All the methods share these terms.", "rates": "Transition-state theory from the free reactants over each saddle, with Eckart's tunnelling. That is in series with their meeting, as hard spheres 5 Å across, and with the products' parting, by detailed balance with such a meeting (or for a single product, with its falling apart at kT/h). They're forward rates, in the limit of high pressure, with any complex in a steady state. An error of 10 kJ/mol changes one eightfold at 300 °C. The shared entropies' error can be tenfold too, and isn't in the spread."}, "known_errors": ["Against measurements on small molecules, ωB97M-V missed three of our five marks. Its reaction enthalpies are off by 7 kJ/mol on average (8%) in 27 cases with no transition metal, which passed, and by 20 (24%) in 14 with one, which missed. Its 16 rates of abstraction are off threefold on average, which passed. Its 12 other rates are off twentyfold, and their changes between like cases by 106%, which missed. The worst are its only two of transition metals: Ti(NMe2)4 with NH3 is ten million times too slow, for no known reason, and Fe(CO)4 with H2, which changes spin, 20,000 times too fast. Its 20 activation energies are off by 7 kJ/mol (42%), which missed. In that order CCSD(T), which lacks that Ti case, is off by 6%, 16%, elevenfold, eightfold and 21%. Four more cases have no calculated rate. Nearly all the rates are of silanes and germanes, and none is of Mo, W, Ru, Rh or Ir, nor of an exchange between centres, a silylation, an addition to an oxo or a transfer of O.", "In 47 random cases with a rate, most of them small, a separate search from other random starts gave one over ten times higher in 1 (2%), by 300,000 times, and over ten times lower in 2.", "DFT refines only the potential's lowest saddle for a stage, unless that fails. "], "molecules": {"WCp2": {"spin": "triplet", "other_spins_over_it_kJ_mol": {"singlet, as one determinant that mixes spins (⟨S²⟩ is 0.99 in ωB97M-V), so the pure spin's gap can be twice this": {"ωB97M-V": 17.7, "PW6B95-D3(BJ)": 16.2, "PBE0-D3(BJ)": 18.0, "r²SCAN-D4": 18.8}}, "charges_e": ["W +0.20"], "dipole_D": 0.37, "symmetry_number": 10}, "HBr": {"spin": "singlet", "reacting_bonds": ["Br–H 1.42 Å, order 0.99"], "charges_e": ["Br -0.10"], "dipole_D": 0.95, "symmetry_number": 1}, "WHCp2Br": {"spin": "singlet", "reacting_bonds": ["W–Br 2.60 Å, order 0.78", "W–H 1.69 Å, order 0.88"], "charges_e": ["W +0.25"], "dipole_D": 5.21, "symmetry_number": 1}}, "the_parted_bond_in_the_product": "Br–H 2.84 Å, order 0.00", "reaction_enthalpy_at_298_K_kJ_mol": {"ωB97M-V": -232.1, "PW6B95-D3(BJ)": -244.5, "PBE0-D3(BJ)": -236.0, "r²SCAN-D4": -234.9, "range": "12.4 kJ/mol, 5% of their mean size", "signs": "agree"}, "of_which_zero_point_kJ_mol": 19.0, "reaction_entropy_at_298_K_J_mol_K": -162.6, "ωB97M-V_reaction_free_energy_at_1_bar_kJ_mol": {"100 °C": -171.5, "200 °C": -155.3, "300 °C": -139.2, "400 °C": -123.1}, "paths": [{"whole_spin": "singlet", "tries": 192, "path": "The lowest that one search found. A lower one may exist.", "another_search": "Those tries were in two searches, of which the other gave a path that DFT didn't confirm whole.", "stages": [{"imaginary_mode_cm-1": "601i", "enthalpy_over_the_free_reactants_at_298_K_kJ_mol": {"ωB97M-V": 24.8, "PW6B95-D3(BJ)": 4.2, "PBE0-D3(BJ)": 13.9, "r²SCAN-D4": 20.4, "range": "20.6 kJ/mol, 130% of their mean size", "signs": "agree"}, "of_which_zero_point_kJ_mol": 7.8, "entropy_at_298_K_J_mol_K": -154.2, "parting": ["Br–H 1.44 Å, order 0.89"], "forming": ["W–Br 2.68 Å, order 0.46", "W–H 2.76 Å, order 0.06"], "charge_on_the_first_reactants_atoms_e": -0.21, "structure_Å": "W 0.00 0.00 0.00; C -1.79 -1.35 -0.48; H -2.77 -1.07 -0.85; C -0.64 -1.69 -1.28; H -0.60 -1.68 -2.36; C 0.41 -2.14 -0.39; H 1.38 -2.53 -0.70; C -0.07 -2.09 0.96; H 0.44 -2.46 1.84; C -1.41 -1.60 0.87; H -2.05 -1.42 1.73; C 1.96 0.29 -0.98; H 2.67 -0.51 -1.18; C 0.92 0.75 -1.87; H 0.70 0.35 -2.86; C 0.28 1.88 -1.27; H -0.48 2.52 -1.72; C 0.95 2.10 -0.03; H 0.69 2.88 0.69; C 1.99 1.14 0.17; H 2.73 1.13 0.97; Br -1.20 1.26 2.03; H -0.05 0.68 2.67"}]}, {"whole_spin": "triplet", "tries": 312, "path": "None was found, which doesn't show that the reaction is slow."}], "rates": {"whole_spin": "singlet", "caution": "Some of these results are doubtful; see the notes after them.", "°C": [100, 200, 300, 400], "log10_rate_constant_cm3_per_molecule_and_s": {"ωB97M-V": [-17.8, -16.9, -16.3, -15.8], "PW6B95-D3(BJ)": [-14.9, -14.6, -14.4, -14.2], "PBE0-D3(BJ)": [-16.3, -15.7, -15.3, -14.9], "r²SCAN-D4": [-17.2, -16.4, -15.9, -15.4], "range": [2.9, 2.3, 1.9, 1.6]}, "ωB97M-V_log10_chance_per_collision": [-8.2, -7.4, -6.8, -6.4], "ωB97M-V_limited_at_300_°C_by": "a saddle", "ωB97M-V_tunnelling_factor_at_the_highest_saddle": [1.3, 1.2, 1.1, 1.1], "notes_on_the_results": {"caution": ["The triplet path has no rate, and may lie lower, so the real rate may be far higher than the one given."]}}, "doubts": ["A single product has to lose its energy in collisions, so at a reactor's low pressure the rate can be far lower, or the product may fall apart in another way.", "An open 5d shell has strong spin–orbit coupling, which is left out, and can move these energies by tens of kJ/mol.", "Some of these results are doubtful; see the notes after them."], "notes_on_the_results": {"doubts": ["The rate is the singlet path's, which the reactants in their lowest spins can reach only by a change of spin. That crossing wasn't calculated, and can make it far slower.", "The triplet path has no rate, and may lie lower, so the real rate may be far higher than the one given."]}, "run_times": ["search over shapes, conformers and spins, with the learned potential OrbMol-v2, 3 runs (2 to 23 atoms): 14 to 312 s each on 4 vCPUs (AMD EPYC).", "ωB97X-D3(BJ) relaxations and vibrations, and single points in four functionals, in PySCF, 2 runs (21 to 23 atoms): 5,001 to 6,274 s each on 8 vCPUs (AMD EPYC).", "ωB97X-D3(BJ) relaxations and vibrations, and single points in four functionals, in PySCF (2 atoms): 10 s on 4 vCPUs (AMD EPYC).", "search for a reaction's path, with the learned potential OrbMol-v2, 4 runs (23 atoms): 682 to 2,042 s each on 16 vCPUs (AMD EPYC).", "ωB97X-D3(BJ) saddle search and vibrations, and single points in four functionals, in PySCF (23 atoms): 3,631 s on 8 vCPUs (AMD EPYC).", "ωB97X-D3(BJ) single points along a path, and a saddle search from its top, in PySCF (23 atoms): 27,146 s on 8 vCPUs (AMD EPYC)."]}